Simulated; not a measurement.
{"formula": "Nb2PdSe5", "space_group": "C2/m", "property": "orbital make-up of the electronic states", "method": {"name": "r²SCAN, with Löwdin's projections of the states", "program": "our DFT code", "known_error": "In our tests on 61 crystals, our DFT code and VASP agreed within 0.05 eV on a centre and 1 point on a share nine times in ten, but another choice of orbitals often changes a share by 10 to 60% of itself, and typically moves a centre by 0.1 eV, or by 0.3 for an early metal's d and 0.7 for a metal's p."}, "notes": ["Our DFT code projects the states on free atoms' orbitals, made orthogonal by Löwdin's method, and our own script averages over energy, so counts and shares are approximate.", "A shell's centre is the mean energy of the middle 80% of its filled states, over all its element's atoms, and its marks are the means around their 10% and 90% points. Its count includes its share of the bonds, so a formally empty shell has one too.", "Energies are from the Fermi level, and states are counted down to −12 eV, or −17 for Nb 4d and Se 4p. A shell may have gaps between its marks, so its centre is a mean and needn't be a level. Weight in a distant band can pull a mark far out, and the centre too.", "Densities of states are of both spins, and are converged to about 5%, except beside narrow peaks and in dips. Those at the Fermi level are averaged over about 0.1 eV, so beside a steep edge they take in its tail.", "The rest of the states lies in shells that aren't named, such as most elements' outer s, or in no orbital, as between the atoms. Most metals' empty p shells aren't projected on, so their neighbours' counts and shares take in part of that weight.", "These states are calculated without spin–orbit coupling, which would split Se 4p."], "values": {"filled_shells": {"Pd 4d": {"electrons_per_atom": 9.0, "centre_eV": -2.9, "lower_mark_eV": -4.9, "upper_mark_eV": -1.3}, "Nb 4d": {"electrons_per_atom": 4.1, "centre_eV": -2.95, "lower_mark_eV": null, "upper_mark_eV": -0.5}, "Se 4p": {"electrons_per_atom": 4.3, "centre_eV": -3.25, "lower_mark_eV": -5.5, "upper_mark_eV": -1.2}}, "states_at_the_fermi_level_per_eV_per_atom": 0.3, "mean_states_per_eV_per_atom_in_ranges_from_the_fermi_level": {"−1.5 to 0 eV": 0.6, "−0.3 to 0 eV": 0.39, "0 to 0.3 eV": 0.21, "0 to 1.5 eV": 0.28}, "shares_at_the_fermi_level_percent": {"Nb 4d": 57, "Se 4p": 30, "Pd 4d": 8, "the rest": 5}, "states_at_the_fermi_level_per_eV_per_atom_of_its_element": {"Pd 4d": 0.18, "Nb 4d": 0.7, "Se 4p": 0.15}}, "structure": {"cell": {"a": 13.077, "b": 3.436, "c": 15.946, "beta": 103.34}, "sites": [["Pd", "2a", 0, 0, 0], ["Pd", "2c", 0, 0, 0.5], ["Nb", "4i", 0.1473, 0, 0.3754], ["Nb", "4i", 0.4266, 0, 0.8187], ["Se", "4i", 0.0758, 0, 0.8733], ["Se", "4i", 0.1703, 0, 0.1045], ["Se", "4i", 0.2532, 0, 0.7004], ["Se", "4i", 0.3519, 0, 0.4924], ["Se", "4i", 0.4973, 0, 0.3171]], "relaxed_in": "r²SCAN", "starting_structure": "a guess, made by putting other elements into another crystal's structure, and relaxing or resizing it with learned potentials"}, "ground_state": {"method": "r²SCAN", "program": "our DFT code", "energy_above_hull_meV_per_atom": 9, "magnetic_order": "none"}, "notes_on_the_results": {"notes": ["Part of Nb 4d lies far down, among the s bands, which pull its lower mark down to −8.4 eV, so that isn't given as a value.", "Within 1.5 eV of the Fermi level the density of states, per eV and atom and averaged over about 0.1 eV, is highest (1.21) at −1.40 eV. Within 1.5 eV of the Fermi level it is lowest (0.19) at +0.15 eV."]}, "run_times": {"this_property": ["Our DFT code, r²SCAN single point with density of states (16 atoms, 11×11×11 k-mesh, 20×20×20 k-mesh for the density of states): 12 min on 16 vCPUs (Intel Xeon)."]}}